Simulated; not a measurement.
{"formula": "EuReN3", "space_group": "C2/c", "property": "effective masses", "method": {"name": "r²SCAN without spin–orbit coupling or phonons, as the bare bands' conductivity masses, averaged over each edge's carriers at 300 K", "program": "The DFT code and BoltzTraP2 26.3.1", "known_error": "We have no test on magnets or on bands as narrow as its holes', whose masses depend strongly on the functional, and whose real carriers often hop as small polarons."}, "notes": ["A carrier's mass is the harmonic mean over directions.", "The distance to the next band is the least at one k-point, among the states within 0.1 eV of the edge.", "The masses are averaged over magnetic domains.", "The moments are held in their order, which a real crystal may have lost at 300 K. Another order, even of nearly the same energy, can halve or double a heavy mass.", "r²SCAN puts europium's filled 4f states too high, so the holes here may be theirs where a real crystal's aren't.", "The remaining notes are on the crystal's structure and ground state.", "r²SCAN can make the volume of a compound of divalent Eu 5% too small.", "r²SCAN puts europium's filled 4f states too high, so the real gap may be much wider than r²SCAN's.", "The ground state's band edges weren't searched for again with spin–orbit coupling, so its gap with that may be too wide. The ground state's two gaps alone don't show whether spin–orbit coupling has inverted the bands.", "r²SCAN can choose the wrong magnetic order, or give one to a crystal that really has none."], "caution": "Some of these results are doubtful; see the notes after them.", "structure": {"cell": {"a": 10.822, "b": 9.964, "c": 6.183, "beta": 108.1}, "sites": [["Eu", "4e", 0, 0.0906, 0.25], ["Eu", "4e", 0, 0.6828, 0.25], ["Re", "8f", 0.2093, 0.411, 0.2495], ["N", "8f", 0.1195, 0.111, 0.6596], ["N", "8f", 0.1343, 0.2572, 0.1561], ["N", "8f", 0.1507, 0.4806, 0.4872]], "relaxed_in": "r²SCAN", "starting_structure": "a guess, made by putting other elements into another crystal's structure, and relaxing or resizing it with learned potentials"}, "values": {"electron_mass_mₑ": 1.9, "electron_masses_by_direction_mₑ": {"at 2° from [10−1]": 1.4, "along b": 2.2, "at 26° from the normal to the ab plane": 2.6}, "electron_density_of_states_mass_mₑ": 2.7, "effective_density_of_conduction_states_at_300_K_per_cm3": 1.1e+20, "distance_to_the_next_conduction_band_of_its_spin_eV": 0.01, "hole_mass_mₑ": 19, "hole_masses_by_direction_mₑ": {"normal to the bc plane": 15, "along b": 16, "along c": 41}, "hole_density_of_states_mass_mₑ": 15, "effective_density_of_valence_states_at_300_K_per_cm3": 1.4e+21, "distance_to_the_next_valence_band_of_its_spin_eV": 0.0}, "ground_state": {"method": "r²SCAN", "program": "dft", "energy_above_hull_meV_per_atom": 0, "magnetic_order": "antiferromagnetic"}, "notes_on_the_results": {"notes": ["Spin–orbit coupling, which is left out, takes much of r²SCAN's gap, so the real masses may be far from these, and even several times lighter.", "HSE06 leaves no gap, so the real crystal may be a semimetal without these band edges.", "The magnetic cell is twice as large as the crystal's primitive cell. That folds the bands, so the next band can be the same one, brought from another wavevector."]}, "run_times": {"this_property": ["r²SCAN single point with band energies, 6 runs (40 atoms, 144 k-points, spin-polarised): from 2.5 min (bands at 2 k-points) to 12 min (bands at 320 k-points) on 16 vCPUs, summing to 34 min.", "BoltzTraP2, band interpolation and Boltzmann transport (40 atoms, 68 bands, 564 irreducible k-points): 16 s on 4 vCPUs (Intel Xeon).", "Together these used 9.1 vCPU-hours."]}}